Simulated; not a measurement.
{"reaction": "W(CH3O)2Br3 + CH3OH → W(CH3O)3Br2 + HBr", "what": "Protolysis in the gas: the CH3O of CH3OH takes the place of Br on W, and that leaves with its H.", "about": "One reaction of two uncharged molecules in the gas. The first is a precursor for atomic layer or chemical vapour deposition, a fragment of one or the product of its earlier exchanges, and the other a co-reactant, etchant, by-product or radical that it may meet. Such reactions run where doses overlap, and are only analogues of those on a surface. The reaction was listed by rule, so the same pair may react faster in another way, and its molecules may never have been made. Each is taken as a monomer, though some, such as BH3 and many of Al's, dimerise. Formulas show which atoms are joined, and no multiple bonds.", "method": {"program": "PySCF 2.15.1, in Gaussian basis sets with density fitting. Elements beyond Kr have scalar-relativistic core potentials, and lighter ones no relativity.", "search": "The learned potential OrbMol-v2 searched each molecule's shapes, conformers and spins. It sought the path from random guesses with the bonds half made, and by drawing the free molecules together, and followed each saddle down on both sides. Isomers of one complex are taken to interconvert freely.", "structures": "The lowest few forms of each molecule and the lowest path's saddles were relaxed in ωB97X-D3(BJ), in def2-TZVP with def2-SVP on C and H. So were that path's intermediates, and the reactants' complex and the deepest one where the potential binds them by over 34 kJ/mol, in one whole spin. That functional also gave the harmonic vibrations (by finite differences), the dipoles, the Mayer bond orders and the Hirshfeld charges, whose free atoms are spherical, spin-restricted Hartree–Fock ones.", "energies": "Single points on those structures in def2-TZVPD, with no counterpoise correction. ωB97M-V is the main method, and each molecule has the spin that is lowest in it. Open shells are unrestricted, and so is a singlet saddle, pair's complex or molecule with a partly filled d shell, where ωB97X-D3(BJ) finds that lower. Those states were tested for stability only in that functional, from which the others start. The d⁰ molecules of Cr, Ru and Os were tested too, unless a doubt says otherwise, but are taken as open shells only where all four functionals prefer that by 8 kJ/mol or more, since exact exchange favours it. Other singlet molecules are restricted and untested. r²SCAN has no exact exchange, and usually puts barriers too low. Spin–orbit coupling is left out, but for the levels of free O, OH and halogen atoms, which are from separate first-order PBE0 runs in our DFT code.", "thermal_terms": "Ideal gases at 1 bar, of rigid rotors with unscaled harmonic vibrations, each in one conformer. The entropy of modes under about 100 cm⁻¹ is damped by Grimme's formula. All the methods share these terms.", "rates": "Transition-state theory from the free reactants over each saddle, with Eckart's tunnelling. That is in series with their meeting, as hard spheres 5 Å across, and with the products' parting, by detailed balance with such a meeting (or for a single product, with its falling apart at kT/h). They're forward rates, in the limit of high pressure, with any complex in a steady state. An error of 10 kJ/mol changes one eightfold at 300 °C. The shared entropies' error can be tenfold too, and isn't in the spread."}, "known_errors": ["Against measurements on small molecules, ωB97M-V missed three of our five marks. Its reaction enthalpies are off by 7 kJ/mol on average (8%) in 27 cases with no transition metal, which passed, and by 20 (24%) in 14 with one, which missed. Its 16 rates of abstraction are off threefold on average, which passed. Its 12 other rates are off twentyfold, and their changes between like cases by 106%, which missed. The worst are its only two of transition metals: Ti(NMe2)4 with NH3 is ten million times too slow, for no known reason, and Fe(CO)4 with H2, which changes spin, 20,000 times too fast. Its 20 activation energies are off by 7 kJ/mol (42%), which missed. In that order CCSD(T), which lacks that Ti case, is off by 6%, 16%, elevenfold, eightfold and 21%. Four more cases have no calculated rate. Nearly all the rates are of silanes and germanes, and none is of Mo, W, Ru, Rh or Ir, nor of an exchange between centres, a silylation, an addition to an oxo or a transfer of O.", "In 47 random cases with a rate, most of them small, a separate search from other random starts gave one over ten times higher in 1 (2%), by 300,000 times, and over ten times lower in 2.", "DFT refines only the potential's lowest saddle for a stage, unless that fails. "], "molecules": {"W(CH3O)2Br3": {"spin": "doublet", "reacting_bonds": ["W–Br 2.39 Å, order 1.17"], "charges_e": ["W +0.57"], "dipole_D": 3.44, "symmetry_number": 1}, "CH3OH": {"spin": "singlet", "reacting_bonds": ["H–O 0.96 Å, order 0.98"], "dipole_D": 1.78, "symmetry_number": 1}, "W(CH3O)3Br2": {"spin": "doublet", "reacting_bonds": ["W–O 1.83 Å, order 1.22"], "charges_e": ["W +0.67"], "dipole_D": 2.74, "symmetry_number": 1}, "HBr": {"spin": "singlet", "reacting_bonds": ["H–Br 1.42 Å, order 0.99"], "dipole_D": 0.95, "symmetry_number": 1}}, "reaction_enthalpy_at_298_K_kJ_mol": {"ωB97M-V": 9.9, "PW6B95-D3(BJ)": 17.4, "PBE0-D3(BJ)": 18.8, "r²SCAN-D4": 10.8, "range": "8.9 kJ/mol, 63% of their mean size", "signs": "agree"}, "of_which_zero_point_kJ_mol": -10.7, "reaction_entropy_at_298_K_J_mol_K": -16.9, "ωB97M-V_reaction_free_energy_at_1_bar_kJ_mol": {"100 °C": 16.3, "200 °C": 18.0, "300 °C": 19.5, "400 °C": 21.0}, "paths": [{"whole_spin": "doublet", "tries": 208, "path": "The lowest found. A lower one may exist.", "stages": [{"saddle_between": "the reactants' complex and the products' complex, by descents in DFT", "imaginary_mode_cm-1": "40i", "enthalpy_over_the_free_reactants_at_298_K_kJ_mol": {"ωB97M-V": -10.0, "PW6B95-D3(BJ)": -3.4, "PBE0-D3(BJ)": -3.0, "r²SCAN-D4": -11.6, "range": "8.6 kJ/mol, of values near zero", "signs": "agree"}, "of_which_zero_point_kJ_mol": -6.6, "entropy_at_298_K_J_mol_K": -171.8, "parting": ["W–Br 2.88 Å, order 0.31", "H–O 2.02 Å, order 0.04"], "forming": ["W–O 1.94 Å, order 0.94", "H–Br 1.44 Å, order 0.91"], "charge_on_the_first_reactants_atoms_e": 0.06, "spin_on_them": 0.92, "structure_Å": "W 0.00 0.00 0.00; Br 1.63 -1.07 1.64; Br -1.73 0.43 1.64; Br 1.77 -0.33 -2.25; C -0.05 -3.06 -0.53; H 0.58 -3.22 -1.43; H -0.94 -3.69 -0.59; H 0.54 -3.31 0.37; O -0.45 -1.72 -0.47; C 2.26 2.06 0.55; H 2.69 1.49 1.39; H 2.94 1.99 -0.32; H 2.13 3.12 0.82; O 1.01 1.53 0.21; C -1.88 1.86 -1.49; H -2.78 1.60 -0.89; H -1.43 2.77 -1.05; H -2.19 2.07 -2.52; O -0.96 0.79 -1.49; H 0.57 0.33 -2.72"}], "lowest_complexes_found": [{"what": "the reactants' complex", "enthalpy_over_the_free_reactants_at_298_K_kJ_mol": {"ωB97M-V": -98.2, "PW6B95-D3(BJ)": -89.7, "PBE0-D3(BJ)": -91.0, "r²SCAN-D4": -95.0, "range": "8.5 kJ/mol, 9% of their mean size", "signs": "agree"}, "entropy_at_298_K_J_mol_K": -172.5, "parting": ["W–Br 2.57 Å, order 0.78", "H–O 0.97 Å, order 0.91"], "forming": ["W–O 2.20 Å, order 0.40", "H–Br 2.49 Å, order 0.06"], "charge_on_the_first_reactants_atoms_e": -0.22, "spin_on_them": 0.98}]}], "rates": {"°C": [100, 200, 300, 400], "log10_rate_constant_cm3_per_molecule_and_s": {"ωB97M-V": [-14.0, -14.2, -14.2, -14.2], "PW6B95-D3(BJ)": [-15.0, -14.9, -14.8, -14.8], "PBE0-D3(BJ)": [-15.0, -15.0, -14.9, -14.8], "r²SCAN-D4": [-13.8, -14.0, -14.1, -14.1], "range": [1.2, 1.0, 0.8, 0.7]}, "ωB97M-V_log10_chance_per_collision": [-4.6, -4.8, -4.9, -5.0], "ωB97M-V_limited_at_300_°C_by": "a saddle", "ωB97M-V_tunnelling_factor_at_the_highest_saddle": [1.0, 1.0, 1.0, 1.0]}, "doubts": ["An open 5d shell has strong spin–orbit coupling, which is left out, and can move these energies by tens of kJ/mol.", "Some of these results are doubtful; see the notes after them."], "notes_on_the_results": {"doubts": ["Its highest saddle lies below the free reactants in electronic energy, where transition-state theory overstates the rate. No barrier was sought on the way into the complex before it."]}, "run_times": ["search over shapes, conformers and spins, with the learned potential OrbMol-v2, 4 runs (2 to 18 atoms): 12 to 57 s each on 4 vCPUs (AMD EPYC, Intel Xeon).", "ωB97X-D3(BJ) relaxations and vibrations, and single points in four functionals, in PySCF, 2 runs (14 to 18 atoms): 3,305 to 3,700 s each on 16 vCPUs (Intel Xeon).", "ωB97X-D3(BJ) relaxations and vibrations, and single points in four functionals, in PySCF, 2 runs (2 to 6 atoms): 10 to 31 s each on 4 vCPUs (AMD EPYC).", "search for a reaction's path, with the learned potential OrbMol-v2, 2 runs (20 atoms): 644 to 737 s each on 16 vCPUs (AMD EPYC).", "ωB97X-D3(BJ) saddle search and vibrations, and single points in four functionals, in PySCF (20 atoms): 17,418 s on 16 vCPUs (AMD EPYC).", "ωB97X-D3(BJ) relaxation of a complex, its vibrations, and single points in four functionals, in PySCF (20 atoms): 10,037 s on 16 vCPUs (AMD EPYC)."]}